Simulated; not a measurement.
{"formula": "CaLa2O4", "space_group": "Pnma", "property": "phonon spectrum", "method": {"name": "harmonic phonons by finite displacements in r²SCAN", "program": "Our DFT code for the forces and phonopy 4.13 for the interpolation, with our own scripts for the force constants and sums", "known_error": "In our tests of r²SCAN, 11 of 136 crystals with a measured structure had an imaginary mode, and in 7 crystals whose lowest mode was at 20i to 73i cm⁻¹, VASP's lay within 9 cm⁻¹ of it."}, "notes": ["The force constants are from frozen waves at 8 distinct wavevectors, on a superlattice that is at least 7 Å across.", "The LO–TO splitting is from Born charges and ε∞ found by perturbation theory in our DFT code with r²SCAN.", "The optical frequencies at Γ are without the shift of the longitudinal modes.", "The zone's boundary is listed only where a wave doubles the cell.", "The dispersion's lines are in the reciprocal axes of the conventional cell, and run from Γ up to the wave that doubles the primitive cell. A point with * is interpolated, which is least sure for the lowest branches, and can make a real mode imaginary. At ζ = 0 the longitudinal modes have their shift for that direction. On a superlattice under 10 Å across, a low mode with * can be off by half or more, as one was in our test of HfVGe.", "A negative frequency is an imaginary one.", "Wavevectors q are in the reciprocal axes of the conventional cell.", "The remaining notes are on the crystal's structure and ground state.", "The gap in r²SCAN is typically 20 to 30% too narrow, by our tests."], "caution": "Some of these results are doubtful; see the notes after them.", "structure": {"cell": {"a": 10.267, "b": 3.614, "c": 11.965}, "sites": [["Ca", "4c", 0.2514, 0.25, 0.1394], ["La", "4c", 0.0643, 0.25, 0.8767], ["La", "4c", 0.1046, 0.25, 0.3914], ["O", "4c", 0.0587, 0.25, 0.5937], ["O", "4c", 0.2668, 0.25, 0.7946], ["O", "4c", 0.3358, 0.25, 0.504], ["O", "4c", 0.5389, 0.25, 0.302]], "relaxed_in": "r²SCAN", "starting_structure": "a guess, made by putting other elements into a known structure and scaling its cell"}, "values": {"has_imaginary_modes": true, "most_imaginary_frequency_cm-1": -51, "most_imaginary_at": "Γ", "highest_frequency_cm-1": 572, "optical_frequencies_at_gamma_cm-1": [-51, -48, -40, -36, 52, 58, 67, 70, 75, 79, 83, 86, 89, 95, 95, 102, 104, 105, 106, 113, 120, 121, 125, 128, 160, 162, 164, 177, 184, 185, 185, 190, 194, 195, 199, 200, 202, 204, 212, 213, 216, 217, 222, 230, 233, 234, 238, 239, 255, 256, 258, 260, 263, 264, 266, 268, 288, 292, 325, 328, 333, 357, 359, 366, 374, 395, 412, 413, 413, 415, 415, 431, 449, 461, 474, 501, 531, 539, 556, 563, 565], "highest_longitudinal_frequency_at_gamma_cm-1": 572, "frequencies_at_zone_boundary_cm-1": {"q = (0, 0, 1/2)": [-49, -49, -37, -37, 39, 39, 42, 42, 56, 56, 66, 66, 71, 71, 93, 93, 97, 97, 100, 100, 109, 109, 118, 118, 130, 130, 136, 136, 167, 167, 185, 185, 186, 186, 195, 195, 198, 198, 199, 199, 208, 208, 219, 219, 223, 223, 235, 235, 236, 236, 255, 255, 260, 260, 260, 260, 269, 269, 287, 287, 326, 326, 347, 347, 364, 364, 372, 372, 413, 413, 415, 415, 436, 436, 447, 447, 466, 466, 528, 528, 554, 554, 569, 569], "q = (1/2, 0, 0)": [-47, -47, -43, -43, 36, 36, 46, 46, 60, 60, 73, 73, 80, 80, 84, 84, 95, 95, 106, 106, 109, 109, 123, 123, 133, 133, 140, 140, 165, 165, 173, 173, 189, 189, 189, 189, 191, 191, 200, 200, 203, 203, 218, 218, 228, 228, 236, 236, 242, 242, 254, 254, 261, 261, 266, 266, 275, 275, 288, 288, 300, 300, 335, 335, 361, 361, 383, 383, 413, 413, 415, 415, 420, 420, 457, 457, 489, 489, 532, 532, 557, 557, 565, 565], "q = (1/2, 0, 1/2)": [-47, -47, -43, -43, 41, 41, 45, 45, 49, 49, 59, 59, 93, 93, 95, 95, 101, 101, 106, 106, 112, 112, 113, 113, 132, 132, 141, 141, 158, 158, 178, 178, 189, 189, 190, 190, 191, 191, 202, 202, 203, 203, 212, 212, 219, 219, 236, 236, 243, 243, 261, 261, 263, 263, 264, 264, 276, 276, 286, 286, 307, 307, 340, 340, 365, 365, 368, 368, 413, 413, 415, 415, 434, 434, 446, 446, 490, 490, 525, 525, 559, 559, 565, 565], "q = (0, 1/2, 1/2)": [51, 51, 63, 63, 83, 83, 92, 92, 106, 106, 108, 108, 109, 109, 114, 114, 126, 126, 136, 136, 136, 136, 159, 159, 160, 160, 164, 164, 168, 168, 170, 170, 187, 187, 194, 194, 208, 208, 220, 220, 226, 226, 232, 232, 243, 243, 252, 252, 256, 256, 256, 256, 296, 296, 298, 298, 301, 301, 304, 304, 328, 328, 337, 337, 354, 354, 356, 356, 362, 362, 370, 370, 398, 398, 430, 430, 476, 476, 491, 491, 529, 529, 556, 556], "q = (1/2, 1/2, 0)": [53, 53, 53, 53, 94, 94, 94, 94, 102, 102, 102, 102, 113, 113, 113, 113, 127, 127, 127, 127, 150, 150, 150, 150, 162, 162, 162, 162, 168, 168, 168, 168, 187, 187, 187, 187, 216, 216, 216, 216, 238, 238, 238, 238, 245, 245, 245, 245, 260, 260, 260, 260, 290, 290, 290, 290, 305, 305, 305, 305, 330, 330, 330, 330, 358, 358, 358, 358, 380, 380, 380, 380, 397, 397, 397, 397, 485, 485, 485, 485, 545, 545, 545, 545], "q = (1/2, 1/2, 1/2)": [54, 54, 54, 54, 94, 94, 94, 94, 100, 100, 100, 100, 113, 113, 113, 113, 126, 126, 126, 126, 153, 153, 153, 153, 161, 161, 161, 161, 167, 167, 167, 167, 188, 188, 188, 188, 220, 220, 220, 220, 231, 231, 231, 231, 246, 246, 246, 246, 260, 260, 260, 260, 295, 295, 295, 295, 302, 302, 302, 302, 328, 328, 328, 328, 357, 357, 357, 357, 380, 380, 380, 380, 399, 399, 399, 399, 485, 485, 485, 485, 545, 545, 545, 545], "q = (0, 1/2, 0)": [55, 55, 58, 58, 79, 79, 102, 102, 104, 104, 107, 107, 109, 109, 113, 113, 129, 129, 135, 135, 139, 139, 154, 154, 156, 156, 160, 160, 165, 165, 174, 174, 188, 188, 196, 196, 205, 205, 218, 218, 230, 230, 235, 235, 236, 236, 251, 251, 258, 258, 258, 258, 291, 291, 298, 298, 301, 301, 310, 310, 327, 327, 339, 339, 356, 356, 357, 357, 363, 363, 365, 365, 399, 399, 430, 430, 477, 477, 492, 492, 529, 529, 556, 556]}, "dispersion_cm-1": {"(ζ, 0, 0)": {"ζ = 0": [-51, -48, -40, -36, 0, 0, 0, 52, 58, 67, 71, 75, 79, 83, 86, 90, 95, 95, 103, 104, 105, 106, 113, 120, 121, 125, 128, 160, 162, 164, 177, 184, 185, 185, 194, 195, 199, 200, 202, 204, 212, 213, 216, 217, 222, 229, 233, 234, 238, 239, 252, 255, 258, 261, 263, 264, 266, 268, 288, 292, 296, 328, 333, 335, 357, 359, 374, 395, 412, 413, 413, 415, 415, 431, 448, 461, 474, 501, 531, 533, 556, 560, 563, 565], "ζ = 1/4*": [-51, -47, -42, -39, 19, 25, 38, 48, 59, 61, 73, 74, 74, 80, 83, 92, 96, 99, 104, 105, 106, 112, 117, 119, 120, 129, 132, 158, 162, 163, 175, 180, 186, 187, 188, 192, 196, 201, 203, 203, 205, 206, 216, 217, 221, 234, 234, 234, 238, 247, 251, 252, 259, 260, 262, 267, 267, 279, 283, 291, 300, 312, 333, 338, 358, 361, 375, 392, 413, 413, 413, 415, 415, 428, 453, 460, 479, 498, 531, 533, 556, 559, 564, 566], "ζ = 1/2": [-47, -47, -43, -43, 36, 36, 46, 46, 60, 60, 73, 73, 80, 80, 84, 84, 95, 95, 106, 106, 109, 109, 123, 123, 133, 133, 140, 140, 165, 165, 173, 173, 189, 189, 189, 189, 191, 191, 200, 200, 203, 203, 218, 218, 228, 228, 236, 236, 242, 242, 254, 254, 261, 261, 266, 266, 275, 275, 288, 288, 300, 300, 335, 335, 361, 361, 383, 383, 413, 413, 415, 415, 420, 420, 457, 457, 489, 489, 532, 532, 557, 557, 565, 565]}, "(0, ζ, 0)": {"ζ = 0": [-51, -40, -36, 0, 0, 0, 50, 52, 58, 67, 70, 75, 79, 83, 86, 89, 95, 101, 103, 104, 105, 106, 113, 120, 121, 125, 128, 160, 162, 164, 177, 184, 185, 189, 190, 194, 195, 199, 202, 204, 212, 213, 216, 217, 222, 230, 233, 234, 238, 239, 255, 256, 258, 261, 263, 264, 266, 268, 288, 292, 325, 328, 333, 357, 359, 364, 366, 374, 395, 412, 413, 413, 415, 431, 449, 461, 474, 501, 531, 539, 554, 556, 563, 565], "ζ = 1/4*": [27, 49, 56, 57, 57, 59, 61, 66, 76, 85, 97, 99, 105, 106, 110, 111, 118, 125, 128, 132, 137, 138, 144, 145, 149, 152, 160, 162, 162, 174, 176, 178, 179, 187, 189, 190, 190, 196, 198, 214, 223, 226, 228, 234, 237, 244, 246, 258, 258, 263, 264, 264, 275, 278, 279, 285, 291, 295, 298, 307, 323, 327, 336, 340, 351, 353, 364, 366, 375, 386, 393, 393, 414, 417, 424, 431, 493, 501, 501, 516, 520, 529, 545, 547], "ζ = 1/2": [55, 55, 58, 58, 79, 79, 102, 102, 104, 104, 107, 107, 109, 109, 113, 113, 129, 129, 135, 135, 139, 139, 154, 154, 156, 156, 160, 160, 165, 165, 174, 174, 188, 188, 196, 196, 205, 205, 218, 218, 230, 230, 235, 235, 236, 236, 251, 251, 258, 258, 258, 258, 291, 291, 298, 298, 301, 301, 310, 310, 327, 327, 339, 339, 356, 356, 357, 357, 363, 363, 365, 365, 399, 399, 430, 430, 477, 477, 492, 492, 529, 529, 556, 556]}, "(0, 0, ζ)": {"ζ = 0": [-51, -48, -40, -36, 0, 0, 0, 52, 67, 70, 72, 75, 79, 85, 86, 89, 95, 95, 103, 104, 105, 106, 113, 120, 121, 125, 130, 160, 162, 164, 177, 185, 185, 190, 192, 194, 199, 200, 202, 204, 207, 212, 216, 217, 222, 224, 230, 233, 238, 239, 255, 256, 258, 260, 263, 264, 266, 268, 283, 292, 325, 328, 333, 357, 359, 366, 374, 391, 412, 413, 413, 415, 415, 431, 449, 458, 461, 474, 528, 531, 539, 563, 565, 572], "ζ = 1/4*": [-51, -48, -39, -36, 20, 22, 31, 51, 59, 65, 66, 68, 80, 82, 87, 91, 96, 96, 102, 104, 105, 112, 114, 117, 123, 130, 130, 148, 161, 174, 177, 185, 185, 191, 191, 195, 199, 200, 201, 202, 205, 212, 217, 217, 222, 228, 230, 234, 237, 238, 255, 257, 259, 259, 262, 263, 267, 269, 284, 291, 326, 327, 337, 356, 358, 367, 371, 381, 413, 413, 415, 415, 422, 436, 445, 457, 460, 472, 528, 529, 545, 561, 566, 571], "ζ = 1/2": [-49, -49, -37, -37, 39, 39, 42, 42, 56, 56, 66, 66, 71, 71, 93, 93, 97, 97, 100, 100, 109, 109, 118, 118, 130, 130, 136, 136, 167, 167, 185, 185, 186, 186, 195, 195, 198, 198, 199, 199, 208, 208, 219, 219, 223, 223, 235, 235, 236, 236, 255, 255, 260, 260, 260, 260, 269, 269, 287, 287, 326, 326, 347, 347, 364, 364, 372, 372, 413, 413, 415, 415, 436, 436, 447, 447, 466, 466, 528, 528, 554, 554, 569, 569]}}, "density_of_states": {"bin_width_cm-1": 40, "percent_of_modes": [1, 8, 12, 10, 12, 10, 11, 8, 6, 6, 5, 1, 3, 5, 0], "percent_imaginary": 1.1}, "mean_frequency_cm-1": null, "zero_point_energy_meV_per_atom": null, "vibrational_entropy_J_per_K_mol_atoms": null, "isochoric_heat_capacity_J_per_K_mol_atoms": null}, "ground_state": {"method": "r²SCAN", "program": "our DFT code", "energy_above_hull_meV_per_atom": 131, "magnetic_order": "none"}, "notes_on_the_results": {"notes": ["There are imaginary modes at 4 of the 8 wavevectors that were calculated. The lowest calculated mode is 51i cm⁻¹ at Γ. It has 91% of its kinetic energy on Ca, and moves the atoms mostly along b. Ca moves furthest. So the crystal would distort at 0 K, unless zero-point motion prevents it. Heat can make such a structure stable, which harmonic phonons can't show.", "The sums over the modes don't count as values, since they need every mode to be real. With every imaginary mode, which is 1.1% of all, taken as a real one of the same size, the sums over the zone give a mean frequency of 243 cm⁻¹, a zero-point energy of 45.3 meV per atom, and at 298 K an entropy of 27.5 and a heat capacity of 21.7 J/(K·mol of atoms).", "The remaining notes are on the crystal's structure and ground state.", "The crystal's relaxation moved far from the starting structure."]}, "run_times": {"this_property": ["Our DFT code, r²SCAN single point (28 atoms, 48 k-points): 38 s on 4 vCPUs (AMD EPYC).", "Our DFT code, r²SCAN single point, 114 runs: from 19 s (28 atoms, 48 k-points) to 86 s (56 atoms, 24 k-points) on 16 vCPUs (AMD EPYC), summing to 84 min.", "Our DFT code, r²SCAN DFPT permittivity and Born charges with their ground state (28 atoms, 24 k-points, further k-points of its own for the field's response): 25 s on 16 vCPUs (AMD EPYC).", "phonopy, phonon spectrum and thermal properties from given force constants (28 atoms): 13 s on 4 vCPUs (Intel Xeon).", "phonopy, phonon density of states from given force constants (28 atoms): 2 s on 4 vCPUs (Intel Xeon).", "phonopy, phonon dispersion from given force constants (28 atoms): 2 s on 4 vCPUs (Intel Xeon).", "Together these used 23 vCPU-hours."]}}